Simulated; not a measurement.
{"material": "Fm-3m CsF(100) on P2/c MgWO₄(010)", "family": "junctions of semiconductors and insulators", "design": {"substrate": "MgWO4", "film": "CsF", "fit": 1}, "method": "One abrupt interface between two stoichiometric slabs in vacuum, at 0 K, with the film strained to the substrate. Indices are on the axes of each space group's standard setting. Each crystal was relaxed beforehand in r²SCAN+rVV10 in VASP. The learned potential PET-MAD ranked its faces and endings, and with D3 chose the arrangement, and but for magnetic metals and some other magnets set the film's thinning and inner displacements and each slab's far face, which DFT holds as they are. r²SCAN+rVV10 in our DFT code (PAW, 480 eV, dipole correction) relaxed up to 6 Å on each side of the interface, and the same atoms of each slab alone, for up to three pairs of endings. The values are those of the pair with the highest work of separation less the cost of its two cuts, which is the potential's less what the bare slabs gain in DFT. Band edges are those of the unstrained bulk crystals in HSE06, plus any spin–orbit shift from r²SCAN in VASP, lined up by the atoms' potentials in each slab's middle, and followed to the interface along any field there.", "check_against_measurements": {"summary": "The valence offsets were compared with published measurements on 103 pairs, whatever face was measured, and the conduction offsets on 40, many of them derived from measured gaps. They were 0.91 and 0.93 eV off (root mean square). Half of the valence offsets were within 0.38 eV, but 19 missed by over 1 eV, and the worst by 3.9 eV. Sorted afterwards, those with a face that is said to be made neutral by a partly filled plane, or with a warning of a field, did no better than predicting no change, and those with a gap of over 6 eV were about 1.2 eV off. The work and the dipole are unchecked. About a fifth of the library was added after this comparison: most of its magnets, ordered alloys and semimetals, every crystal of over 24 atoms, and those with Pr, Nd or a noble gas.", "properties": {"valence offset": {"bar": "missed, with a mean error in a change of 0.92 eV, against a bar of 0.35 and 1.76 for predicting no change", "least_change_taken_as_resolved": "0.95 eV"}, "conduction offset": {"bar": "missed, with a mean error in a change of 0.70 eV, against a bar of 0.35 and 1.42 for predicting no change", "least_change_taken_as_resolved": "0.95 eV"}}}, "known_limit": "Our DFT code often warns that a k-mesh, which is shifted off Γ, lacks the crystal's symmetry. For 107 bulk crystals with that warning, the HSE06 gaps were within 0.1 eV of VASP's. Its effect on the slabs is untested.", "warnings": ["Nothing tests how far the two crystals would react in time, or whether this interface could be grown. Other faces, endings or oxygen contents can give very different values."], "caution": "Some of these results are doubtful; see the notes after them.", "substrate": {"formula": "MgWO4", "space_group": "P2/c", "lattice_lengths_A": [4.658, 5.651, 4.908], "face": "(010)", "cells_in_the_ending": 1, "outer_planes_before_relaxing": "MgO₂, W at 1.1 Å, O₂ at 1.5 Å, O₂ at 2.7 Å", "on_the_relaxed_bare_face": "each element's outermost atom lies at a depth of 0.0 Å for O, 0.5 Å for Mg and 1.1 Å for W", "hse06_gap_eV": 4.81, "r2scan_rvv10_gap_without_spin_orbit_coupling_eV": 3.78, "spin_orbit_coupling_included": true, "bare_ionisation_energy_eV": 7.97, "bare_electron_affinity_eV": 3.15}, "film": {"formula": "CsF", "space_group": "Fm-3m", "lattice_lengths_A": [5.951, 5.951, 5.951], "face": "(100)", "cells_in_the_ending": 1, "outer_planes_before_relaxing": "CsF, CsF at 3.0 Å", "on_the_relaxed_bare_face": "each element's outermost atom lies at a depth of 0.0 Å for Cs and 0.1 Å for F", "note": "The lattice lengths are the unstrained crystal's, and the bare levels the strained film's.", "hse06_gap_eV": 7.35, "r2scan_rvv10_gap_without_spin_orbit_coupling_eV": 6.09, "spin_orbit_coupling_included": true, "bare_ionisation_energy_eV": 6.91, "bare_electron_affinity_eV": -0.43}, "fit": "5 cells of CsF(100) on 4 of MgWO₄(010), with [031] along [100], in 91.4 Å² and 262 atoms; the film is strained by +4.3% and −1.0% in the plane and −0.4% along its normal", "values": {"valence_offset_eV": -0.75, "conduction_offset_eV": 1.78, "work_of_separation_J_per_m2": 0.53, "shortest_distance_across_A": 1.91, "interface_dipole_eV": -1.8, "alignment": "straddling (type I), with the lower conduction edge in MgWO₄ and the higher valence edge in MgWO₄"}, "standard_errors": {}, "definitions": {"valence_offset_eV": "The film's valence edge less the substrate's.", "conduction_offset_eV": "The film's conduction edge less the substrate's.", "work_of_separation_J_per_m2": "The energy to part the interface into two relaxed slabs, with the film still strained.", "shortest_distance_across_A": "The shortest distance between an atom of the substrate and one of the film.", "interface_dipole_eV": "How far joining raises the film's levels against the substrate's, from where a common vacuum level puts them."}, "search": ["the learned potential PET-MAD, with D3's dispersion, relaxed 32 placings, and has a work of separation of 0.53 J/m² for this one", "MgWO₄ ends, before relaxing and in one cell of its face, in MgO₂, W at 1.1 Å, O₂ at 1.5 Å, O₂ at 2.7 Å", "CsF ends, before relaxing and in one cell of its face, in CsF, CsF at 3.0 Å"], "other_endings": [], "bonding": "shortest distance across 1.91 Å (F–Mg, the film's atom first); contacts within 1.17 times their covalent radii and 0.7 Å of both atoms' shortest: F–Mg 2.2 per nm² at 1.91–1.92 Å, Cs–O 9.8 per nm² at 2.92–3.53 Å, Cs–Mg 2.2 per nm² at 3.60–3.66 Å, Cs–W 1.1 per nm² at 4.11 Å", "structure": {"cell_A": [[9.316, 0.0, 0.0], [0.075, 9.815, 0.0], [0.0, 0.0, 56.0]], "symbols": "O O Mg W O O O O W Mg O O O O Mg W O O O O W Mg O O O O Mg W O O O O W Mg O O O O Mg W O O O O W Mg O O O O Mg W O O O O W Mg O O O O Mg W O O O O W Mg O O O O Mg W O O O O W Mg O O O O Mg W O O O O W Mg O O O O Mg W O O O O W Mg O O O O Mg W O O O O W Mg O O O O Mg W O O O O W Mg O O O O Mg W O O O O W Mg O O O O Mg W O O O O W Mg O O O O Mg W O O O O W Mg O O O O Mg W O O O O W Mg O O O O Mg W O O O O W Mg O O Cs F Cs F Cs F Cs F Cs F Cs F Cs F Cs F Cs F Cs F Cs F Cs F Cs F Cs F Cs F Cs F Cs F Cs F Cs F Cs F Cs F Cs F Cs F Cs F Cs F Cs F Cs F Cs F Cs F Cs F Cs F Cs F Cs F Cs F Cs F", "substrate_atoms": 192, "positions_from_the_learned_potential_A": [[1.24, 4.58, 7.0], [3.47, 2.8, 7.01], [9.32, 1.23, 7.55], [2.35, 3.69, 8.06], [1.31, 2.19, 8.59], [3.35, 0.27, 8.58], [3.37, 2.74, 9.77], [1.34, 4.63, 9.76], [2.34, 1.23, 10.24], [4.69, 3.68, 11.03], [3.53, 0.48, 11.34], [1.15, 1.98, 11.34], [1.16, 4.43, 12.7], [3.55, 2.94, 12.7], [9.33, 1.23, 12.97], [2.36, 3.68, 13.81], [1.33, 2.14, 14.23], [3.35, 0.32, 14.23], [3.36, 2.77, 15.44], [1.35, 4.59, 15.44], [2.34, 1.23, 15.87], [4.69, 3.68, 16.7], [3.53, 0.48, 16.98], [1.14, 1.97, 16.98], [1.16, 4.43, 18.35], [3.55, 2.94, 18.35], [9.33, 1.23, 18.62], [2.36, 3.68, 19.46], [1.33, 2.14, 19.88], [3.35, 0.32, 19.88], [3.36, 2.77, 21.09], [1.35, 4.59, 21.09], [2.34, 1.23, 21.52], [4.69, 3.68, 22.35], [3.53, 0.48, 22.63], [1.14, 1.97, 22.63], [1.16, 4.4, 24.01], [3.52, 2.9, 23.99], [0.01, 1.23, 24.23], [2.3, 3.57, 25.1], [1.32, 2.04, 25.52], [3.39, 0.13, 25.6], [3.36, 2.56, 26.69], [1.32, 4.47, 26.81], [2.34, 1.07, 27.24], [4.71, 3.65, 27.43], [3.47, 0.21, 28.33], [1.25, 1.96, 28.29], [1.27, 9.49, 7.0], [3.5, 7.7, 7.01], [9.36, 6.14, 7.55], [2.39, 8.59, 8.06], [1.35, 7.1, 8.59], [3.39, 5.18, 8.58], [3.41, 7.65, 9.77], [1.37, 9.54, 9.76], [2.38, 6.14, 10.24], [4.72, 8.59, 11.03], [3.56, 5.38, 11.34], [1.18, 6.89, 11.34], [1.2, 9.33, 12.7], [3.59, 7.84, 12.7], [0.05, 6.13, 12.97], [2.39, 8.59, 13.81], [1.37, 7.04, 14.23], [3.38, 5.23, 14.23], [3.4, 7.68, 15.44], [1.39, 9.5, 15.44], [2.38, 6.13, 15.87], [4.72, 8.59, 16.7], [3.57, 5.39, 16.98], [1.18, 6.88, 16.98], [1.2, 9.33, 18.35], [3.59, 7.84, 18.35], [0.05, 6.13, 18.62], [2.39, 8.59, 19.46], [1.37, 7.04, 19.88], [3.38, 5.23, 19.88], [3.4, 7.68, 21.09], [1.39, 9.5, 21.09], [2.38, 6.13, 21.52], [4.72, 8.59, 22.35], [3.57, 5.39, 22.63], [1.18, 6.88, 22.63], [1.2, 9.3, 24.0], [3.57, 7.79, 23.99], [0.05, 6.14, 24.24], [2.34, 8.47, 25.1], [1.36, 6.95, 25.53], [3.42, 5.05, 25.6], [3.38, 7.47, 26.72], [1.36, 9.4, 26.76], [2.4, 5.95, 27.27], [4.72, 8.6, 27.44], [3.55, 5.1, 28.33], [1.28, 6.81, 28.33], [5.89, 4.58, 7.0], [8.13, 2.8, 7.01], [4.66, 1.23, 7.55], [7.01, 3.69, 8.06], [5.97, 2.19, 8.59], [8.01, 0.27, 8.58], [8.03, 2.74, 9.77], [6.0, 4.63, 9.76], [7.0, 1.23, 10.24], [9.34, 3.68, 11.03], [8.18, 0.48, 11.34], [5.8, 1.98, 11.34], [5.82, 4.43, 12.7], [8.21, 2.94, 12.7], [4.67, 1.23, 12.97], [7.02, 3.68, 13.81], [5.99, 2.14, 14.23], [8.0, 0.32, 14.23], [8.02, 2.77, 15.44], [6.01, 4.59, 15.44], [7.0, 1.23, 15.87], [9.34, 3.68, 16.7], [8.19, 0.48, 16.98], [5.8, 1.97, 16.98], [5.82, 4.43, 18.35], [8.21, 2.94, 18.35], [4.67, 1.23, 18.62], [7.02, 3.68, 19.46], [5.99, 2.14, 19.88], [8.0, 0.32, 19.88], [8.02, 2.77, 21.09], [6.01, 4.59, 21.09], [7.0, 1.23, 21.52], [9.34, 3.68, 22.35], [8.19, 0.48, 22.63], [5.8, 1.97, 22.63], [5.85, 4.47, 23.99], [8.21, 2.97, 24.01], [4.67, 1.23, 24.34], [7.08, 3.8, 25.1], [5.95, 2.33, 25.61], [8.02, 0.42, 25.52], [8.06, 2.87, 26.77], [6.04, 4.79, 26.72], [7.0, 1.38, 27.24], [9.29, 3.65, 28.14], [8.1, 0.48, 28.28], [5.89, 2.24, 28.35], [5.93, 9.49, 7.0], [8.16, 7.7, 7.01], [4.7, 6.14, 7.55], [7.04, 8.59, 8.06], [6.01, 7.1, 8.59], [8.05, 5.18, 8.58], [8.07, 7.65, 9.77], [6.03, 9.54, 9.76], [7.03, 6.14, 10.24], [9.38, 8.59, 11.03], [8.22, 5.38, 11.34], [5.84, 6.89, 11.34], [5.86, 9.33, 12.7], [8.25, 7.84, 12.7], [4.7, 6.13, 12.97], [7.05, 8.59, 13.81], [6.03, 7.04, 14.23], [8.04, 5.23, 14.23], [8.06, 7.68, 15.44], [6.05, 9.5, 15.44], [7.03, 6.13, 15.87], [9.38, 8.59, 16.7], [8.23, 5.39, 16.98], [5.84, 6.88, 16.98], [5.86, 9.33, 18.35], [8.25, 7.84, 18.35], [4.7, 6.13, 18.62], [7.05, 8.59, 19.46], [6.03, 7.04, 19.88], [8.04, 5.23, 19.88], [8.06, 7.68, 21.09], [6.05, 9.5, 21.09], [7.03, 6.13, 21.52], [9.38, 8.59, 22.35], [8.23, 5.39, 22.63], [5.84, 6.88, 22.63], [5.89, 9.37, 23.98], [8.25, 7.87, 24.01], [4.71, 6.13, 24.34], [7.11, 8.7, 25.1], [6.0, 7.23, 25.61], [8.06, 5.33, 25.54], [8.1, 7.8, 26.82], [6.05, 9.71, 26.69], [7.04, 6.31, 27.27], [0.14, 8.62, 28.13], [8.12, 5.44, 28.36], [5.87, 7.14, 28.33], [2.11, 2.4, 49.0], [1.22, 9.27, 48.9], [1.24, 9.28, 46.01], [2.1, 2.4, 46.07], [2.11, 2.4, 43.04], [1.23, 9.27, 43.04], [1.23, 9.27, 40.08], [2.11, 2.4, 40.08], [2.11, 2.4, 37.12], [1.23, 9.27, 37.12], [1.21, 9.23, 34.11], [2.01, 2.29, 34.11], [2.35, 2.44, 31.01], [0.53, 8.85, 29.98], [4.01, 8.29, 49.0], [3.06, 5.34, 48.9], [3.07, 5.35, 46.01], [4.01, 8.29, 46.07], [4.01, 8.29, 43.04], [3.06, 5.34, 43.04], [3.06, 5.34, 40.08], [4.01, 8.29, 40.08], [4.01, 8.29, 37.12], [3.06, 5.34, 37.12], [3.11, 5.3, 34.18], [3.9, 8.23, 34.16], [3.89, 8.09, 30.96], [3.06, 5.25, 31.43], [7.68, 0.44, 49.0], [6.8, 7.3, 48.9], [6.81, 7.32, 46.01], [7.67, 0.44, 46.07], [7.68, 0.44, 43.04], [6.8, 7.31, 43.04], [6.8, 7.31, 40.08], [7.68, 0.44, 40.08], [7.68, 0.44, 37.12], [6.8, 7.31, 37.12], [6.73, 7.34, 34.16], [7.76, 0.57, 34.14], [7.42, 0.39, 31.11], [6.71, 7.31, 31.41], [0.27, 6.32, 49.0], [8.63, 3.38, 48.9], [8.64, 3.39, 46.01], [0.27, 6.32, 46.07], [0.27, 6.33, 43.04], [8.64, 3.38, 43.04], [8.64, 3.38, 40.08], [0.27, 6.33, 40.08], [0.27, 6.33, 37.12], [8.64, 3.38, 37.12], [8.66, 3.42, 34.1], [0.25, 6.33, 34.16], [0.21, 6.21, 31.1], [9.01, 3.48, 30.03], [5.85, 4.36, 49.0], [4.89, 1.41, 48.9], [4.9, 1.43, 46.01], [5.84, 4.36, 46.07], [5.85, 4.36, 43.04], [4.89, 1.42, 43.04], [4.89, 1.42, 40.08], [5.85, 4.36, 40.08], [5.85, 4.36, 37.12], [4.89, 1.42, 37.12], [4.89, 1.44, 34.18], [5.94, 4.36, 34.01], [5.86, 4.64, 30.8], [4.68, 0.96, 31.5]], "relaxed_positions_A": [[1.24, 4.58, 7.0], [3.47, 2.8, 7.01], [9.32, 1.23, 7.55], [2.35, 3.69, 8.06], [1.31, 2.19, 8.59], [3.35, 0.27, 8.58], [3.37, 2.74, 9.77], [1.34, 4.63, 9.76], [2.34, 1.23, 10.24], [4.69, 3.68, 11.03], [3.53, 0.48, 11.34], [1.15, 1.98, 11.34], [1.16, 4.43, 12.7], [3.55, 2.94, 12.7], [9.33, 1.23, 12.97], [2.36, 3.68, 13.81], [1.33, 2.14, 14.23], [3.35, 0.32, 14.23], [3.36, 2.77, 15.44], [1.35, 4.59, 15.44], [2.34, 1.23, 15.87], [4.69, 3.68, 16.7], [3.53, 0.48, 16.98], [1.14, 1.97, 16.98], [1.16, 4.43, 18.35], [3.55, 2.94, 18.35], [9.33, 1.23, 18.62], [2.36, 3.68, 19.46], [1.33, 2.14, 19.88], [3.35, 0.32, 19.88], [3.36, 2.77, 21.09], [1.35, 4.59, 21.09], [2.34, 1.23, 21.52], [4.69, 3.68, 22.35], [3.53, 0.48, 22.63], [1.14, 1.97, 22.63], [1.15, 4.4, 24.02], [3.53, 2.9, 23.99], [0.01, 1.23, 24.25], [2.31, 3.59, 25.11], [1.32, 2.05, 25.53], [3.38, 0.16, 25.6], [3.36, 2.59, 26.7], [1.32, 4.48, 26.81], [2.34, 1.09, 27.24], [4.7, 3.65, 27.52], [3.46, 0.25, 28.34], [1.24, 1.98, 28.3], [1.27, 9.49, 7.0], [3.5, 7.7, 7.01], [9.36, 6.14, 7.55], [2.39, 8.59, 8.06], [1.35, 7.1, 8.59], [3.39, 5.18, 8.58], [3.41, 7.65, 9.77], [1.37, 9.54, 9.76], [2.38, 6.14, 10.24], [4.72, 8.59, 11.03], [3.56, 5.38, 11.34], [1.18, 6.89, 11.34], [1.2, 9.33, 12.7], [3.59, 7.84, 12.7], [0.05, 6.13, 12.97], [2.39, 8.59, 13.81], [1.37, 7.04, 14.23], [3.38, 5.23, 14.23], [3.4, 7.68, 15.44], [1.39, 9.5, 15.44], [2.38, 6.13, 15.87], [4.72, 8.59, 16.7], [3.57, 5.39, 16.98], [1.18, 6.88, 16.98], [1.2, 9.33, 18.35], [3.59, 7.84, 18.35], [0.05, 6.13, 18.62], [2.39, 8.59, 19.46], [1.37, 7.04, 19.88], [3.38, 5.23, 19.88], [3.4, 7.68, 21.09], [1.39, 9.5, 21.09], [2.38, 6.13, 21.52], [4.72, 8.59, 22.35], [3.57, 5.39, 22.63], [1.18, 6.88, 22.63], [1.2, 9.3, 24.01], [3.57, 7.8, 24.0], [0.05, 6.13, 24.26], [2.35, 8.49, 25.11], [1.36, 6.95, 25.54], [3.4, 5.08, 25.59], [3.39, 7.5, 26.73], [1.36, 9.41, 26.77], [2.39, 5.98, 27.26], [4.72, 8.61, 27.53], [3.54, 5.12, 28.33], [1.28, 6.82, 28.33], [5.89, 4.58, 7.0], [8.13, 2.8, 7.01], [4.66, 1.23, 7.55], [7.01, 3.69, 8.06], [5.97, 2.19, 8.59], [8.01, 0.27, 8.58], [8.03, 2.74, 9.77], [6.0, 4.63, 9.76], [7.0, 1.23, 10.24], [9.34, 3.68, 11.03], [8.18, 0.48, 11.34], [5.8, 1.98, 11.34], [5.82, 4.43, 12.7], [8.21, 2.94, 12.7], [4.67, 1.23, 12.97], [7.02, 3.68, 13.81], [5.99, 2.14, 14.23], [8.0, 0.32, 14.23], [8.02, 2.77, 15.44], [6.01, 4.59, 15.44], [7.0, 1.23, 15.87], [9.34, 3.68, 16.7], [8.19, 0.48, 16.98], [5.8, 1.97, 16.98], [5.82, 4.43, 18.35], [8.21, 2.94, 18.35], [4.67, 1.23, 18.62], [7.02, 3.68, 19.46], [5.99, 2.14, 19.88], [8.0, 0.32, 19.88], [8.02, 2.77, 21.09], [6.01, 4.59, 21.09], [7.0, 1.23, 21.52], [9.34, 3.68, 22.35], [8.19, 0.48, 22.63], [5.8, 1.97, 22.63], [5.84, 4.47, 24.0], [8.21, 2.96, 24.02], [4.67, 1.23, 24.35], [7.07, 3.78, 25.12], [5.96, 2.29, 25.6], [8.01, 0.41, 25.53], [8.06, 2.86, 26.78], [6.03, 4.76, 26.73], [7.0, 1.36, 27.24], [9.29, 3.66, 28.15], [8.1, 0.47, 28.28], [5.89, 2.21, 28.36], [5.93, 9.49, 7.0], [8.16, 7.7, 7.01], [4.7, 6.14, 7.55], [7.04, 8.59, 8.06], [6.01, 7.1, 8.59], [8.05, 5.18, 8.58], [8.07, 7.65, 9.77], [6.03, 9.54, 9.76], [7.03, 6.14, 10.24], [9.38, 8.59, 11.03], [8.22, 5.38, 11.34], [5.84, 6.89, 11.34], [5.86, 9.33, 12.7], [8.25, 7.84, 12.7], [4.7, 6.13, 12.97], [7.05, 8.59, 13.81], [6.03, 7.04, 14.23], [8.04, 5.23, 14.23], [8.06, 7.68, 15.44], [6.05, 9.5, 15.44], [7.03, 6.13, 15.87], [9.38, 8.59, 16.7], [8.23, 5.39, 16.98], [5.84, 6.88, 16.98], [5.86, 9.33, 18.35], [8.25, 7.84, 18.35], [4.7, 6.13, 18.62], [7.05, 8.59, 19.46], [6.03, 7.04, 19.88], [8.04, 5.23, 19.88], [8.06, 7.68, 21.09], [6.05, 9.5, 21.09], [7.03, 6.13, 21.52], [9.38, 8.59, 22.35], [8.23, 5.39, 22.63], [5.84, 6.88, 22.63], [5.88, 9.37, 23.99], [8.26, 7.87, 24.02], [4.71, 6.13, 24.35], [7.1, 8.68, 25.11], [6.01, 7.19, 25.6], [8.05, 5.31, 25.55], [8.1, 7.78, 26.82], [6.04, 9.68, 26.7], [7.03, 6.29, 27.26], [0.14, 8.61, 28.14], [8.13, 5.43, 28.36], [5.86, 7.12, 28.33], [2.09, 2.39, 48.95], [1.2, 9.26, 48.85], [1.22, 9.27, 45.96], [2.08, 2.39, 46.02], [2.09, 2.39, 42.99], [1.21, 9.26, 42.99], [1.21, 9.26, 40.03], [2.09, 2.39, 40.03], [2.09, 2.39, 37.07], [1.21, 9.26, 37.07], [1.2, 9.23, 34.11], [2.0, 2.3, 34.07], [2.33, 2.45, 31.04], [0.54, 8.86, 29.99], [4.0, 8.28, 48.95], [3.04, 5.33, 48.85], [3.05, 5.34, 45.96], [3.99, 8.28, 46.02], [4.0, 8.28, 42.99], [3.04, 5.33, 42.99], [3.04, 5.33, 40.03], [4.0, 8.28, 40.03], [4.0, 8.28, 37.07], [3.04, 5.33, 37.07], [3.09, 5.3, 34.17], [3.91, 8.24, 34.08], [3.88, 8.1, 30.99], [3.07, 5.25, 31.41], [7.66, 0.42, 48.95], [6.78, 7.29, 48.85], [6.79, 7.3, 45.96], [7.66, 0.42, 46.02], [7.66, 0.43, 42.99], [6.78, 7.3, 42.99], [6.78, 7.3, 40.03], [7.66, 0.43, 40.03], [7.66, 0.43, 37.07], [6.78, 7.3, 37.07], [6.74, 7.34, 34.15], [7.75, 0.54, 34.12], [7.42, 0.41, 31.12], [6.74, 7.32, 31.38], [0.25, 6.31, 48.95], [8.61, 3.37, 48.85], [8.63, 3.38, 45.96], [0.25, 6.31, 46.02], [0.25, 6.31, 42.99], [8.62, 3.37, 42.99], [8.62, 3.37, 40.03], [0.25, 6.31, 40.03], [0.25, 6.31, 37.07], [8.62, 3.37, 37.07], [8.64, 3.41, 34.12], [0.26, 6.32, 34.12], [0.22, 6.2, 31.11], [8.98, 3.48, 30.03], [5.83, 4.35, 48.95], [4.87, 1.4, 48.85], [4.88, 1.42, 45.96], [5.82, 4.35, 46.02], [5.83, 4.35, 42.99], [4.88, 1.41, 42.99], [4.88, 1.41, 40.03], [5.83, 4.35, 40.03], [5.83, 4.35, 37.07], [4.88, 1.41, 37.07], [4.87, 1.44, 34.16], [5.92, 4.36, 33.96], [5.87, 4.64, 30.84], [4.68, 1.0, 31.45]], "largest_force_eV_per_A": 0.045}, "notes_on_the_results": {"warnings": ["The joined cell has rearranged, moving an atom of F in CsF by 1.4 Å, and another search could end elsewhere."]}, "run_times": ["structure search with the learned potential PET-MAD and D3 (262 atoms): 642 s on 16 vCPUs (Intel Xeon).", "r²SCAN+rVV10 potentials and edges of a bulk crystal in our DFT code, 2 runs (2 to 12 atoms): 5 to 6 s each on 16 vCPUs (AMD EPYC).", "HSE06 band edges of a bulk crystal in our DFT code, 2 runs (2 to 12 atoms): 6 to 13 s each on 16 vCPUs (AMD EPYC).", "r²SCAN+rVV10 relaxation of a slab in our DFT code, 3 runs (70 to 262 atoms): 56 to 867 s each on 16 vCPUs (AMD EPYC, Intel Xeon).", "r²SCAN+rVV10 single point of a slab in our DFT code, 3 runs (70 to 262 atoms): 50 to 139 s each on 16 vCPUs (AMD EPYC, Intel Xeon)."]}